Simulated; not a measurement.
{"formula": "Ba2SiAs2", "space_group": "P2_1/c", "property": "effective masses", "method": {"name": "r²SCAN+rVV10 without spin–orbit coupling or phonons, as the bare bands' conductivity masses, averaged over each edge's carriers at 300 K", "program": "The DFT code and BoltzTraP2 26.3.1", "known_error": "In our tests against HSE06 with spin–orbit coupling, r²SCAN's mean masses were 8% off for the electrons of 12 semiconductors and 13% off for the holes of nine, which were mostly too light."}, "notes": ["A carrier's mass is the harmonic mean over directions.", "The distance to the next band is the least at one k-point, among the states within 0.1 eV of the edge.", "Coordinates of k are in the reciprocal axes of the conventional cell."], "caution": "The crystal's structure or ground state is in some doubt; see the notes after the results.", "values": {"electron_mass_mₑ": 0.47, "electron_masses_by_direction_mₑ": {"at 5° from the normal to the ab plane": 0.3, "along b": 0.53, "at 5° from a": 0.87}, "electron_density_of_states_mass_mₑ": 0.78, "effective_density_of_conduction_states_at_300_K_per_cm3": 1.7e+19, "conduction_bottom_at": "near k = (0.19, 0, −0.36)", "distance_to_the_next_conduction_band_eV": 0.3, "hole_mass_mₑ": 0.65, "hole_masses_by_direction_mₑ": {"normal to the bc plane": 0.53, "along b": 0.73, "along c": 0.75}, "hole_density_of_states_mass_mₑ": 0.6, "effective_density_of_valence_states_at_300_K_per_cm3": 1.2e+19, "valence_top_at": "Γ", "distance_to_the_next_valence_band_eV": 0.39}, "structure": {"cell": {"a": 8.71, "b": 9.662, "c": 7.59, "beta": 106.39}, "sites": [["Ba", "4e", 0.0046, 0.1458, 0.2621], ["Ba", "4e", 0.4864, 0.6636, 0.104], ["Si", "4e", 0.3651, 0.0132, 0.965], ["As", "4e", 0.2408, 0.5936, 0.6614], ["As", "4e", 0.2454, 0.0969, 0.6733]], "relaxed_in": "r²SCAN+rVV10", "starting_structure": "a guess, made by putting other elements into another crystal's structure, and relaxing or resizing it with learned potentials"}, "ground_state": {"method": "r²SCAN+rVV10", "program": "dft", "energy_above_hull_meV_per_atom": 0, "magnetic_order": "none"}, "notes_on_the_results": {"notes": ["The remaining notes are on the crystal's structure and ground state.", "At its size, the gap in r²SCAN+rVV10 is typically 20 to 40% too narrow, by our tests, and can be under half the real one."]}, "run_times": {"this_property": ["r²SCAN+rVV10 single point with band energies, 6 runs (20 atoms, 40 k-points): from 19 s (bands at 32 k-points) to 2.6 min (bands at 320 k-points) on 16 vCPUs (AMD EPYC), summing to 6.2 min.", "BoltzTraP2, band interpolation and Boltzmann transport (20 atoms, 4 bands, 718 irreducible k-points): 14 s on 4 vCPUs (AMD EPYC).", "Together these used 1.7 vCPU-hours."]}}